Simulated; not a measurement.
{"material": "Pm-3n Nb₃Pt(111) on R-3m YOF(0001)", "family": "metals on semiconductors and insulators", "design": {"substrate": "YOF", "film": "Nb3Pt", "fit": 1}, "method": "One abrupt interface between two stoichiometric slabs in vacuum, at 0 K, with the film strained to the substrate. Indices are on the axes of each space group's standard setting. Each crystal was relaxed beforehand in r²SCAN+rVV10 in VASP. The learned potential PET-MAD ranked its faces and endings, and with D3 chose the arrangement, and but for magnetic metals and some other magnets set the film's thinning and inner displacements and each slab's far face, which DFT holds as they are. r²SCAN+rVV10 in our DFT code (PAW, 480 eV, dipole correction) relaxed up to 6 Å on each side of the interface, and the same atoms of each slab alone, for up to three pairs of endings. The values are those of the pair with the highest work of separation less the cost of its two cuts, which is the potential's less what the bare slabs gain in DFT. Band edges are those of the unstrained bulk crystals in HSE06, plus any spin–orbit shift from r²SCAN in VASP, lined up by the atoms' potentials in each slab's middle, and followed to the interface along any field there.", "check_against_measurements": {"summary": "The barriers were compared with published measurements on 249 pairs, whatever face was measured and with a pair's two barriers related by its measured gap, and were 0.45 eV off for electrons and 0.53 for holes (root mean square), with the largest misses on wide gaps. Their differences between two substrates under one metal beat predicting none, though for electrons only narrowly without the gaps of over 5 eV, but those between two metals on one substrate didn't: they were 0.44 eV off against 0.38, though 70% of those measured at 0.2 eV or more had the right sign. The works were compared with those of 62 pairs, mostly from liquid drops on ceramics or glass and then raised by 28% (the median by which the solid metals' calculated surface energies exceed their liquids' measured surface tensions), and were 0.76 J/m² too high on average, most of all on nitrides, SiC and diamond, and their differences were worse than predicting none (1.04 against 0.54 J/m²). The dipole is unchecked. Where two metals' barriers were calculated to differ by 0.65 eV or more, the measured difference was typically a third of that, so a ranking of metals is the calculation's, and may not hold in real contacts. The 25 electron barriers that were calculated at 0.6 eV or less, with 1.5 eV or more for holes, were 0.5 eV too low on average. About a fifth of the library was added after this comparison: most of its magnets, ordered alloys and semimetals, every crystal of over 24 atoms, and those with Pr, Nd or a noble gas. Eleven electron barriers with those metals, seven of them Cr's, were then 0.77 eV off, or 0.43 without Cr on BN, which was 2.2 eV too low. Three more were stopped unfinished.", "properties": {"electron barrier": {"bar": "missed, with an error in a change of substrate of 0.63 eV, against a bar of 0.40 and 1.31 for predicting no change", "least_change_taken_as_resolved": "0.65 eV"}, "hole barrier": {"bar": "missed, with an error in a change of substrate of 0.80 eV, against a bar of 0.40 and 1.71 for predicting no change", "least_change_taken_as_resolved": "0.8 eV"}}, "failed": {"a barrier's change between two metals on one substrate": "an error of 0.44 eV, against a bar of 0.40 and 0.38 for predicting no change", "work of separation": "an error in a change of 1.04 J/m², against a bar of 0.45 and 0.54 for predicting no change"}}, "known_limit": "Against measurements of liquid metals on crystals with a gap, this method's works of separation did worse than predicting no change. They are those of ideal, clean faces, and can be many times the measured ones, above all on diamond, SiC and nitrides. Our DFT code often warns that a k-mesh, which is shifted off Γ, lacks the crystal's symmetry. For 107 bulk crystals with that warning, the HSE06 gaps were within 0.1 eV of VASP's. Its effect on the slabs is untested.", "warnings": ["Nothing tests how far the two crystals would react in time, or whether this interface could be grown. Other faces, endings or oxygen contents can give very different values."], "substrate": {"formula": "YOF", "space_group": "R-3m", "lattice_lengths_A": [3.786, 3.786, 18.832], "face": "(0001)", "cells_in_the_ending": 1, "outer_planes_before_relaxing": "F, Y at 1.0 Å, O at 1.6 Å", "on_the_relaxed_bare_face": "each element's outermost atom lies at a depth of 0.0 Å for F, 1.1 Å for Y and 1.6 Å for O", "hse06_gap_eV": 6.66, "r2scan_rvv10_gap_without_spin_orbit_coupling_eV": 5.47, "spin_orbit_coupling_included": true, "bare_ionisation_energy_eV": 7.53, "bare_electron_affinity_eV": 0.87}, "film": {"formula": "Nb3Pt", "space_group": "Pm-3n", "lattice_lengths_A": [5.159, 5.159, 5.159], "face": "(111)", "cells_in_the_ending": 1, "outer_planes_before_relaxing": "Nb₃, Pt at 0.7 Å, Nb₃ at 1.5 Å, Pt at 2.2 Å", "on_the_relaxed_bare_face": "each element's outermost atom lies at a depth of 0.0 Å for Nb and 0.5 Å for Pt", "note": "The lattice lengths are the unstrained crystal's, and the bare levels the strained film's.", "bare_work_function_eV": 3.98}, "fit": "1 cell of Nb₃Pt(111) on 4 of YOF(0001), with [1-10] along [1-210], in 49.7 Å² and 104 atoms; the film is strained by +3.8% and +3.8% in the plane and −4.2% along its normal", "values": {"electron_barrier_eV": 2.23, "hole_barrier_eV": 4.43, "work_of_separation_J_per_m2": 1.05, "shortest_distance_across_A": 2.19, "interface_dipole_eV": 0.88}, "standard_errors": {"work_of_separation_J_per_m2": 0.05, "electron_barrier_eV": 0.01, "hole_barrier_eV": 0.01, "interface_dipole_eV": 0.05, "shortest_distance_across_A": 0.03}, "definitions": {"electron_barrier_eV": "The substrate's conduction edge less the Fermi level.", "hole_barrier_eV": "The Fermi level less the substrate's valence edge.", "work_of_separation_J_per_m2": "The energy to part the interface into two relaxed slabs, with the film still strained.", "shortest_distance_across_A": "The shortest distance between an atom of the substrate and one of the film.", "interface_dipole_eV": "How far joining raises the film's levels against the substrate's, from where a common vacuum level puts them.", "standard_errors": "Rough allowances for tied endings, a field in a slab, charge in r²SCAN's bands or a semimetal's gap on the k-mesh. They aren't statistical, and leave out the method's own error."}, "search": ["the learned potential PET-MAD, with D3's dispersion, relaxed 32 placings of 2 pairs of endings, and has a work of separation of 1.34 J/m² for this one", "YOF ends, before relaxing and in one cell of its face, in F, Y at 1.0 Å, O at 1.6 Å", "Nb₃Pt ends, before relaxing and in one cell of its face, in Nb₃, Pt at 0.7 Å, Nb₃ at 1.5 Å, Pt at 2.2 Å"], "other_endings": ["in the same DFT with Nb₃Pt ending in Pt, Nb₃ at 0.7 Å, Pt at 1.5 Å, Nb₃ at 2.2 Å, which ranks 0.10 J/m² behind: electron barrier 2.21 eV, hole barrier 4.45 eV, dipole +0.98 eV and work of separation 0.96 J/m², with a bare work function of 4.06 eV for Nb₃Pt and Nb–F nearest across (its joined cell's furthest atom, of F, moved 0.52 Å)", "another pair of endings ties with the first, in this ranking or in the potential's alone, so its values could have come first"], "bonding": "shortest distance across 2.19 Å (Nb–F, the film's atom first); contacts within 1.17 times their covalent radii and 0.7 Å of both atoms' shortest: Nb–F 6.0 per nm² at 2.19 Å, Pt–Y 2.0 per nm² at 3.74 Å", "structure": {"cell_A": [[7.572, 0.0, 0.0], [-3.786, 6.558, 0.0], [0.0, 0.0, 43.2]], "symbols": "F Y O O Y F F Y O O Y F F Y O O Y F F Y O O Y F F Y O O Y F F Y O O Y F F Y O O Y F F Y O O Y F F Y O O Y F F Y O O Y F F Y O O Y F F Y O O Y F Pt Nb Nb Nb Pt Nb Nb Nb Pt Nb Nb Nb Pt Nb Nb Nb Pt Nb Nb Nb Pt Nb Nb Nb Pt Nb Nb Nb Pt Nb Nb Nb", "substrate_atoms": 72, "positions_from_the_learned_potential_A": [[1.9, 1.1, 6.71], [0.0, 2.19, 7.77], [0.0, 0.0, 8.34], [0.0, 2.19, 10.02], [5.68, 3.28, 10.59], [1.89, 1.09, 11.65], [1.89, 3.28, 13.0], [1.89, 1.09, 14.05], [0.0, 2.19, 14.6], [1.89, 1.09, 16.32], [0.0, 2.19, 16.88], [0.0, 0.0, 17.92], [-0.01, 2.19, 19.33], [5.68, 3.28, 20.34], [1.89, 1.09, 20.9], [1.88, 3.24, 22.63], [1.89, 1.09, 23.15], [-0.08, 2.08, 24.3], [0.0, 4.38, 6.71], [-1.89, 5.46, 7.77], [-1.89, 3.28, 8.34], [-1.89, 5.47, 10.02], [7.57, 0.0, 10.59], [0.0, 4.37, 11.65], [-0.0, 6.56, 13.0], [0.0, 4.37, 14.05], [-1.89, 5.46, 14.6], [-0.0, 4.37, 16.32], [-1.89, 5.46, 16.88], [-1.89, 3.28, 17.92], [-1.9, 5.45, 19.33], [0.0, 0.0, 20.31], [0.01, 4.38, 20.92], [3.76, 0.02, 22.63], [0.04, 4.38, 23.13], [-1.77, 5.45, 24.3], [5.68, 1.1, 6.71], [3.79, 2.19, 7.77], [3.79, 0.0, 8.34], [3.79, 2.19, 10.02], [1.89, 3.28, 10.59], [5.68, 1.09, 11.65], [5.68, 3.28, 13.0], [5.68, 1.09, 14.05], [3.79, 2.19, 14.6], [5.68, 1.09, 16.32], [3.79, 2.19, 16.88], [3.79, 0.0, 17.92], [3.79, 2.19, 19.33], [1.89, 3.27, 20.31], [5.68, 1.08, 20.92], [5.68, 3.28, 22.64], [5.66, 1.06, 23.13], [3.74, 2.3, 24.3], [3.79, 4.38, 6.71], [1.89, 5.46, 7.77], [1.89, 3.28, 8.34], [1.89, 5.47, 10.02], [3.79, 0.0, 10.59], [3.79, 4.37, 11.65], [3.79, 6.56, 13.0], [3.79, 4.37, 14.05], [1.89, 5.46, 14.6], [3.79, 4.37, 16.32], [1.89, 5.46, 16.88], [1.89, 3.28, 17.92], [1.89, 5.47, 19.32], [3.78, 0.0, 20.31], [3.77, 4.37, 20.92], [0.03, 0.01, 22.62], [3.76, 4.4, 23.13], [1.89, 5.47, 24.14], [-1.89, 3.28, 36.49], [4.55, 0.5, 35.97], [1.11, 3.7, 35.97], [3.83, 5.67, 35.97], [1.9, 1.09, 35.36], [6.57, 1.56, 34.74], [-0.82, 4.91, 34.74], [3.75, 3.39, 34.74], [1.9, 5.48, 33.91], [0.92, 2.74, 33.32], [-2.81, 5.98, 33.32], [3.81, 1.14, 33.32], [-1.88, 3.28, 32.61], [2.87, 3.83, 31.86], [6.63, 0.57, 31.87], [-0.0, 5.46, 31.87], [1.9, 1.1, 31.18], [-2.85, 4.94, 30.45], [4.74, 1.62, 30.45], [0.03, 3.3, 30.45], [1.91, 5.47, 29.73], [-0.9, 6.0, 29.04], [2.84, 2.77, 29.04], [-0.02, 1.08, 29.04], [-1.89, 3.28, 28.44], [4.85, 0.58, 27.54], [0.89, 3.91, 27.54], [3.77, 5.37, 27.54], [1.9, 1.1, 27.03], [-0.58, 2.0, 26.37], [-1.43, 5.06, 26.37], [3.91, 2.79, 26.37]], "relaxed_positions_A": [[1.9, 1.1, 6.71], [0.0, 2.19, 7.77], [0.0, 0.0, 8.34], [0.0, 2.19, 10.02], [5.68, 3.28, 10.59], [1.89, 1.09, 11.65], [1.89, 3.28, 13.0], [1.89, 1.09, 14.05], [0.0, 2.19, 14.6], [1.89, 1.09, 16.32], [0.0, 2.19, 16.88], [0.0, 0.0, 17.92], [-0.01, 2.19, 19.29], [5.68, 3.28, 20.35], [1.89, 1.09, 20.88], [1.89, 3.24, 22.59], [1.89, 1.09, 23.2], [-0.07, 2.12, 24.2], [0.0, 4.38, 6.71], [-1.89, 5.46, 7.77], [-1.89, 3.28, 8.34], [-1.89, 5.47, 10.02], [7.57, 0.0, 10.59], [0.0, 4.37, 11.65], [0.0, 6.56, 13.0], [0.0, 4.37, 14.05], [-1.89, 5.46, 14.6], [0.0, 4.37, 16.32], [-1.89, 5.46, 16.88], [-1.89, 3.28, 17.92], [-1.89, 5.45, 19.29], [0.01, 0.01, 20.33], [0.01, 4.38, 20.9], [3.75, 0.03, 22.59], [0.04, 4.37, 23.14], [-1.8, 5.44, 24.2], [5.68, 1.1, 6.71], [3.79, 2.19, 7.77], [3.79, 0.0, 8.34], [3.79, 2.19, 10.02], [1.89, 3.28, 10.59], [5.68, 1.09, 11.65], [5.68, 3.28, 13.0], [5.68, 1.09, 14.05], [3.79, 2.19, 14.6], [5.68, 1.09, 16.32], [3.79, 2.19, 16.88], [3.79, 0.0, 17.92], [3.8, 2.19, 19.29], [1.89, 3.27, 20.33], [5.68, 1.08, 20.9], [5.68, 3.28, 22.58], [5.66, 1.06, 23.14], [3.77, 2.28, 24.21], [3.79, 4.38, 6.71], [1.89, 5.46, 7.77], [1.89, 3.28, 8.34], [1.89, 5.47, 10.02], [3.79, 0.0, 10.59], [3.79, 4.37, 11.65], [3.79, 6.56, 13.0], [3.79, 4.37, 14.05], [1.89, 5.46, 14.6], [3.79, 4.37, 16.32], [1.89, 5.46, 16.88], [1.89, 3.28, 17.92], [1.89, 5.46, 19.28], [3.78, 0.01, 20.33], [3.77, 4.38, 20.9], [0.04, 0.02, 22.59], [3.77, 4.4, 23.14], [1.89, 5.46, 24.03], [-1.9, 3.28, 36.51], [4.55, 0.49, 35.98], [1.11, 3.69, 35.99], [3.83, 5.67, 35.99], [1.89, 1.09, 35.38], [6.57, 1.55, 34.75], [-0.83, 4.91, 34.76], [3.74, 3.39, 34.75], [1.9, 5.47, 33.92], [0.91, 2.74, 33.34], [-2.82, 5.98, 33.33], [3.81, 1.13, 33.34], [-1.89, 3.28, 32.63], [2.86, 3.83, 31.88], [6.62, 0.56, 31.88], [-0.01, 5.46, 31.89], [1.9, 1.09, 31.2], [-2.86, 4.96, 30.45], [4.72, 1.6, 30.45], [0.05, 3.29, 30.45], [1.9, 5.47, 29.75], [-0.91, 5.99, 29.05], [2.84, 2.76, 29.05], [-0.02, 1.08, 29.05], [-1.89, 3.28, 28.46], [4.85, 0.6, 27.57], [0.85, 3.9, 27.57], [3.78, 5.34, 27.57], [1.89, 1.09, 26.94], [-0.59, 2.07, 26.33], [-1.5, 5.01, 26.33], [3.98, 2.76, 26.33]], "largest_force_eV_per_A": 0.018}, "run_times": ["structure search with the learned potential PET-MAD and D3 (104 atoms): 142 s on 16 vCPUs (AMD EPYC).", "r²SCAN+rVV10 potentials and edges of a bulk crystal in our DFT code (6 atoms): 11 s on 16 vCPUs (AMD EPYC).", "HSE06 band edges of a bulk crystal in our DFT code (6 atoms): 9 s on 16 vCPUs (AMD EPYC).", "r²SCAN+rVV10 relaxation of a slab in our DFT code, 5 runs (32 to 104 atoms): 42 to 1,115 s each on 16 vCPUs (AMD EPYC, Intel Xeon).", "r²SCAN+rVV10 single point of a slab in our DFT code, 5 runs (32 to 104 atoms): 63 to 546 s each on 16 vCPUs (AMD EPYC, Intel Xeon)."]}